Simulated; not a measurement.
{"series": "Adsorption of BuPO3H2 on Si(100)", "what_changes": "how the surface is ended", "about": "These values are gathered from the members' own records, and the series may have further members that aren't given here. A pair of members is compared in the methods that have both. The methods disagree on it if two put it in opposite orders, each by more than any stated margin, and it's otherwise too close to tell if one is within that margin. Signs are counted likewise. A percentage is null where the mean size is within the margin. Agreement between methods doesn't show that they're right.", "quantities": [{"quantity": "adsorption energy, in eV", "methods_and_checks": ["Plane-wave PAW DFT, with one adsorbate in a periodic slab's cell. A learned potential proposed the poses, r²SCAN+rVV10 relaxed the best, and the other functionals took its lowest structure, which they relaxed again on metals and left as it was elsewhere, so another form may be lower in them. Each value is for the lowest structure found in which the adsorbate stays whole, counted from the clean slab and the free adsorbate, and is negative for binding. A member that reacted in every start, or in effect in its lowest structure, is missing. Reactions weren't searched for and no barrier was calculated, so a member with no remark on a lower product may be only metastable too. Members can also differ in their cell, as each one's coverage shows, and unlike surfaces in their slab's thickness and in how fully they're ended."], "members": [{"member": "Si(100)-(2×1), with one Cl on each dimer atom", "note": "0.4 per nm²; O bonded to the surface's Si at 1.71 Å, hydrogen-bonded, with 1 Si–Cl bond of the slab opened; the search also met a lower product of a reaction, at -0.91 eV in r²SCAN+rVV10; its class is unchecked against measurements", "r²SCAN+rVV10": -0.83, "rev-vdW-DF2": -0.74, "RPBE-D3": -0.37, "HSE06-D3": -0.88, "ωB97M-V": -0.98}, {"member": "Si(100)-(2×1), with one H on each dimer atom", "note": "0.4 per nm²; no bond to the surface; its class is unchecked against measurements", "r²SCAN+rVV10": -0.67, "rev-vdW-DF2": -0.65, "RPBE-D3": -0.59, "HSE06-D3": -0.8, "ωB97M-V": -0.8}, {"member": "Si(100)-(2×1), with one OH and one H on each dimer, and every OH on the same side of the row", "note": "0.4 per nm²; hydrogen-bonded; counted from a metastable form of the clean slab; its class is unchecked against measurements", "r²SCAN+rVV10": -1.19, "rev-vdW-DF2": -1.13, "RPBE-D3": -0.99, "HSE06-D3": -1.26, "ωB97M-V": -1.19}], "agreement": {"margin": 0.05, "all methods": {"on_each_member's_sign": {"agree": 3, "disagree": 0}, "on_each_pair's_order": {"agree": 2, "disagree": 1}}, "rev-vdW-DF2 against r²SCAN+rVV10": {"on_each_member's_sign": {"agree": 3, "disagree": 0}, "on_each_pair's_order": {"agree": 3, "disagree": 0}, "mean_difference": 0.0567, "mean_absolute_difference_as_percent_of_the_mean_size": 6.3, "mean_absolute_difference_in_changes_between_members_as_percent_of_their_mean_size": 13.5}, "RPBE-D3 against r²SCAN+rVV10": {"on_each_member's_sign": {"agree": 3, "disagree": 0}, "on_each_pair's_order": {"agree": 2, "disagree": 1}, "mean_difference": 0.247, "mean_absolute_difference_as_percent_of_the_mean_size": 27.5, "mean_absolute_difference_in_changes_between_members_as_percent_of_their_mean_size": 73.1}, "HSE06-D3 against r²SCAN+rVV10": {"on_each_member's_sign": {"agree": 3, "disagree": 0}, "on_each_pair's_order": {"agree": 3, "disagree": 0}, "mean_difference": -0.0833, "mean_absolute_difference_as_percent_of_the_mean_size": 9.3, "mean_absolute_difference_in_changes_between_members_as_percent_of_their_mean_size": 15.4}, "ωB97M-V against r²SCAN+rVV10": {"on_each_member's_sign": {"agree": 3, "disagree": 0}, "on_each_pair's_order": {"agree": 3, "disagree": 0}, "mean_difference": -0.0933, "mean_absolute_difference_as_percent_of_the_mean_size": 10.4, "mean_absolute_difference_in_changes_between_members_as_percent_of_their_mean_size": 28.8}}}]}